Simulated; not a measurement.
{"what": "One Ar atom of 25 eV hits bare α-quartz SiO₂(0001), closed by siloxane bridges, along the normal, as an ion from a plasma would", "aimed_at": "a point 0.1 Å from the highest Si atom", "series": "Other records change one of the energy, the projectile, the angle, the aim and the surface.", "method": "Born–Oppenheimer dynamics on r²SCAN forces from plane-wave PAW DFT in VASP, at a cutoff of 400 eV, with the PAW files Si_GW, O_GW_new, H_GW and Ar_GW, the Γ point, Gaussian smearing of 0.08 eV and no dipole correction. Our script moved the atoms by velocity Verlet, with a varying time step. The slab was relaxed in r²SCAN, to forces of 0.03 eV/Å, and starts at rest, with no thermal or zero-point motion. The Ar arrives as a neutral atom with 25 eV far from the surface, and stands for an ion that has been neutralised on its way in. The atoms at the slab's back are on weak springs, with friction and a mass of at least 16 daltons, so that they take up the shock as a deep solid would. Atoms over 4.8 Å to the side of the first contact have a weaker friction, which takes up what would have spread sideways, unless the projectile has touched them or they're off their sites. Spin-polarised states are tried as atoms come loose. They're also tried every 70 steps while a bond is broken. If a trial's state is lower, and the atom or group that gains the moment is loose, that gets the difference back as motion, having been pulled back by too high a state. Otherwise the difference is lost. Whatever comes clear of the slab is taken out of the cell, and its energy is corrected for the rest of its way by calculating it and the slab apart. The run ends 60 fs after the last atom had 1 eV or was on its way out, or at a limit of time or steps. It goes on for up to 510 fs after the hardest collision while a halogen, or a projectile heavier than He, is driven in and most of the energy is potential, since it may then rebound. This one first stopped at 141 fs, and was continued in case a displaced atom had been slow only at its turning point. If a bond has changed, an atom other than H is over 2 Å from its place, or the slab has gained or lost an atom, it's then relaxed with its back held, which is a sudden quench.", "surface": "The slab was cut from the bulk crystal, with five planes of Si. Its lowest layers are held at the bulk's places, and their cut bonds are capped with OH. Its top was annealed with the learned potential PET-MAD-S 1.6, and r²SCAN+rVV10 then chose among several forms. Its highest filled level lies at its back. The cell is Si₃₅O₇₇H₁₄, over 144 Å², and 7.9 Å thick. Here only 49 atoms count as its back, and the rest are free.", "known_errors": "This is one trajectory, and no yield or mean. The first collision changes smoothly with the aim and the energy, but what leaves and what damage stays can change wholly with a shift of a few tenths of an Å, as a real surface's vibrations would bring. The surface is undamaged, where one under a plasma is soon disordered. The electrons stay in their ground state, so an ion's neutralisation energy and any heating of the electrons are left out. Along the part of its path that lies no more than 1 Å outside the slab, Lindhard and Scharff's formula puts the projectile's loss to them at 0.1 eV (under 1% of its energy), which is only a rough guide for so slow an atom, and ignores the slab's gap, which should lessen it. The usual cells' sizes and frictions were tested with the learned potential NEP89 and a ZBL repulsion, on 780 impacts of Ar at 25 to 75 eV on 13 surfaces, against cells of about 800 to 1,500 atoms, which for the amorphous ones were wider but no deeper. The projectile's fate was the same in 97%, and the energy that it kept differed by a mean 0.4% of the impact's. Where either cell lost an atom off its top, both lost as many in about 70%. The counts of broken bonds differed by 28% of their mean. This sort of impact hasn't been checked against measurements.", "depths": "Depths count down from the host's top, which is the highest atom of its own elements in the slab at rest, outside any loose molecule, and are negative above that. Bonds are judged by distance.", "first_atoms_near_the_line_of_flight_in_r²SCAN": [{"atom": "O", "depth_Å": 0.0, "off_the_line_by_Å": 1.57, "bonded_to": "2 Si", "its_shortest_bond_Å": 1.61, "Bader_charge_e": -1.6}, {"atom": "O", "depth_Å": 0.06, "off_the_line_by_Å": 1.51, "bonded_to": "2 Si", "its_shortest_bond_Å": 1.6, "Bader_charge_e": -1.6}, {"atom": "Si", "depth_Å": 0.63, "off_the_line_by_Å": 0.1, "bonded_to": "4 O", "its_shortest_bond_Å": 1.61, "Bader_charge_e": 3.21}, {"atom": "O", "depth_Å": 0.24, "off_the_line_by_Å": 1.47, "bonded_to": "2 Si", "its_shortest_bond_Å": 1.61, "Bader_charge_e": -1.61}], "outcome_in_r²SCAN": "The Ar is reflected, and keeps 2.93 eV (11.7% of its energy). Nothing else leaves within 537 fs. No bond is left broken or new.", "the_trajectory_in_r²SCAN": {"fs": 537, "steps": 213, "the_projectile's_greatest_depth_Å": -0.71, "its_closest_approaches_Å": {"O": 1.94, "Si": 1.54}, "what_came_clear": [{"what": "Ar", "through": "the top", "clear_after_fs": 78, "kinetic_energy_far_away_eV": 2.93, "degrees_from_the_normal": 17, "turned_by_degrees": 163, "cost_of_the_rest_of_its_way_when_taken_out_eV": 0.04}], "greatest_kinetic_energy_of_one_of_the_slab's_atoms_eV": {"Si": {"in_the_trajectory": 4.13, "from_a_head-on_collision_of_two_free_atoms": 24.24}, "O": {"in_the_trajectory": 4.64, "from_a_head-on_collision_of_two_free_atoms": 20.42}}, "where_the_energy_is_at_the_end_eV": {"the_motion_of_all_that_left": 2.93, "the_motion_of_all_that_stayed": 3.06, "potential_energy": 2.67, "taken_up_by_friction": 16.78, "lost_by_the_total's_error": -0.44}, "some_steps": {"columns": ["fs", "the projectile's depth, Å", "its kinetic energy, eV", "its nearest atom, Å", "the slab's kinetic energy, eV", "the potential energy, eV"], "rows": [[1.2, -3.12, 25.03, "O 3.49", 0.0, -0.03], [7.1, -2.47, 24.85, "O 2.93", 0.0, 0.12], [13.1, -1.82, 23.39, "O 2.41", 0.02, 1.53], [19.5, -1.18, 16.23, "Si 1.83", 0.7, 7.98], [24.4, -0.83, 5.15, "Si 1.55", 4.07, 15.79], [38.5, -0.85, 1.69, "Si 2.14", 13.18, 9.95], [57.5, -1.48, 2.92, "Si 3.26", 10.42, 11.4], [74.0, -2.08, 2.97, "O 3.71", 11.12, 10.34], [115.4, null, null, null, 7.67, 12.03], [530.5, null, null, null, 2.87, 3.0]]}}, "the_hardest_collision": {"about": "The step with the greatest force on the projectile, before anything had left. Its potential energy counts from the slab at rest and the projectile far away, and is a single point in each method on r²SCAN's structures.", "fs": 24.4, "depth_Å": -0.83, "nearest_atom": "Si", "distance_Å": 1.55, "r²SCAN_force_eV_per_Å": 43.8, "the_projectile's_kinetic_energy_eV": 5.15, "potential_energy_eV": {"r²SCAN": 15.79, "r²SCAN+rVV10": 15.64, "PBEsol": 15.17, "RPBE": 16.57}, "the_methods'_spread": "1.40 eV, which is 6% of the impact's energy"}, "starting_structure": {"about": "36 atoms at and beneath the first contact, relaxed in r²SCAN. All places are in Cartesian Å, with x and y from the aim, and z from the host's top. The line of flight crosses x = y = 0 at z = -0.63.", "cell": [[6.439, 11.153, 0.0], [-12.878, 0.0, 0.0], [0.0, 0.0, 21.9]], "r²SCAN_gap_on_these_k-points_eV": 6.5, "atoms": ["O -1.55 0.26 0.00", "O 3.05 -1.33 0.00", "O 2.13 3.45 0.00", "O -0.63 -4.52 0.00", "O 0.44 -1.45 -0.06", "O -0.49 3.33 -0.06", "O -4.16 0.15 -0.06", "O 4.11 1.74 -0.06", "O 0.95 1.12 -0.24", "O -2.74 -2.06 -0.24", "O 1.86 -3.66 -0.24", "O -3.65 2.72 -0.24", "Si -0.09 -0.03 -0.63", "Si 3.59 3.15 -0.63", "Si -1.01 4.75 -0.63", "Si -4.69 1.56 -0.63", "Si -3.78 -3.22 -0.63", "Si 1.78 -2.10 -0.64", "Si 0.86 2.68 -0.64", "Si -2.82 -0.50 -0.64", "Si 4.51 -1.63 -0.64", "Si 0.83 -4.81 -0.63", "O -0.23 -0.13 -2.25", "O 3.45 3.06 -2.25", "O -1.14 4.65 -2.25", "O 4.37 -1.72 -2.25", "O 1.82 -1.94 -2.27", "O -2.78 -0.34 -2.27", "O 0.90 2.85 -2.27", "Si -1.48 -0.44 -3.23", "Si 2.20 2.74 -3.23", "Si 3.12 -2.04 -3.23", "O -1.49 -1.93 -3.86", "O 2.19 1.26 -3.86", "O -2.41 2.85 -3.86", "O -1.39 0.56 -4.49"]}, "run_times": ["r²SCAN relaxation in VASP (126 atoms): 1,041 s on 32 vCPUs (AMD EPYC).", "single points of a free atom or molecule in VASP, in several spin states (r²SCAN) (1 atoms): 32 s on 16 vCPUs (AMD EPYC).", "a leg of a r²SCAN trajectory in VASP, 2 runs (127 atoms): 3,457 to 6,543 s each on 32 vCPUs (Intel Xeon).", "r²SCAN relaxation in VASP, after an impact (126 atoms): 2,022 s on 32 vCPUs (Intel Xeon).", "single points in VASP (r²SCAN, r²SCAN+rVV10, PBEsol, RPBE), 2 runs (126 to 127 atoms): 243 to 296 s each on 32 vCPUs (AMD EPYC, Intel Xeon).", "single points of a free atom or molecule in VASP, in several spin states (r²SCAN, r²SCAN+rVV10, PBEsol, RPBE) (1 atoms): 54 s on 16 vCPUs (AMD EPYC).", "r²SCAN single point in VASP, with Bader's charges by critic2 (126 atoms): 209 s on 32 vCPUs (Intel Xeon)."]}